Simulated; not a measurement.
{"series": "AuAl2 (fluorite) with any excess held in solution", "what_changes": "the composition", "about": "These values are gathered from the members' own records, and the series may have further members that aren't given here. A pair of members is compared in the methods that have both. The methods disagree on it if two put it in opposite orders, each by more than any stated margin, and it's otherwise too close to tell if one is within that margin. Signs are counted likewise. A percentage is null where the mean size is within the margin. Agreement between methods doesn't show that they're right.", "quantities": [{"quantity": "the activation energy for carrying Al through the bulk, in the direction where it's least, in eV", "methods_and_checks": ["Plane-wave DFT, on the structures of each member's meta-GGA, which began from a learned potential's search. PBEsol and RPBE are single points. An activation energy is the slope of the net transport's Arrhenius plot at 300 °C, with dilute defects in equilibrium, and includes their formation. In a compound a tracer's can be lower. This method missed its lab check. The main method differed from the measured values of 12 energies of vacancies' formation and migration by 12% on average; 5 elements' activation energies of self-diffusion by 3% on average; 5 elements' diffusion coefficients at high temperatures by a factor of 6.9 on average (all too low); 7 tracers' activation energies in compounds by 27% on average (5 too high); and 4 tracers' diffusion coefficients in compounds by a factor of 110 on average (all too low). Those are in Al, Co, Cu, Mo, MoSi2, Ni2Si, Ni3Al, NiAl, TiAl and W, and we found no firm value for Ru, Rh or Ir. Only the compounds' tracers were outside our limits. Compounds were taken as exactly stoichiometric, though a slight excess of one element can move their energies by more than these misses."], "members": [{"member": "0.2 at.% more Au", "r²SCAN": 2.14, "PBEsol": 2.14, "RPBE": 1.71}, {"member": "stoichiometric", "r²SCAN": 2.66, "PBEsol": 2.4, "RPBE": 2.11}, {"member": "0.2 at.% more Al", "r²SCAN": 2.27, "PBEsol": 1.94, "RPBE": 1.95}], "agreement": {"margin": 0.05, "all methods": {"on_each_member's_sign": {"agree": 3, "disagree": 0}, "on_each_pair's_order": {"agree": 2, "disagree": 1}}, "PBEsol against r²SCAN": {"on_each_member's_sign": {"agree": 3, "disagree": 0}, "on_each_pair's_order": {"agree": 2, "disagree": 1}, "mean_difference": -0.197, "mean_absolute_difference_as_percent_of_the_mean_size": 8.3, "mean_absolute_difference_in_changes_between_members_as_percent_of_their_mean_size": 63.5}, "RPBE against r²SCAN": {"on_each_member's_sign": {"agree": 3, "disagree": 0}, "on_each_pair's_order": {"agree": 3, "disagree": 0}, "mean_difference": -0.433, "mean_absolute_difference_as_percent_of_the_mean_size": 18.4, "mean_absolute_difference_in_changes_between_members_as_percent_of_their_mean_size": 44.2}}}, {"quantity": "the activation energy for carrying Au through the bulk, in the direction where it's least, in eV", "methods_and_checks": ["Plane-wave DFT, on the structures of each member's meta-GGA, which began from a learned potential's search. PBEsol and RPBE are single points. An activation energy is the slope of the net transport's Arrhenius plot at 300 °C, with dilute defects in equilibrium, and includes their formation. In a compound a tracer's can be lower. This method missed its lab check. The main method differed from the measured values of 12 energies of vacancies' formation and migration by 12% on average; 5 elements' activation energies of self-diffusion by 3% on average; 5 elements' diffusion coefficients at high temperatures by a factor of 6.9 on average (all too low); 7 tracers' activation energies in compounds by 27% on average (5 too high); and 4 tracers' diffusion coefficients in compounds by a factor of 110 on average (all too low). Those are in Al, Co, Cu, Mo, MoSi2, Ni2Si, Ni3Al, NiAl, TiAl and W, and we found no firm value for Ru, Rh or Ir. Only the compounds' tracers were outside our limits. Compounds were taken as exactly stoichiometric, though a slight excess of one element can move their energies by more than these misses."], "members": [{"member": "0.2 at.% more Au", "r²SCAN": 1.94, "PBEsol": 1.72, "RPBE": 1.58}, {"member": "stoichiometric", "r²SCAN": 2.88, "PBEsol": 2.62, "RPBE": 2.43}, {"member": "0.2 at.% more Al", "r²SCAN": 2.72, "PBEsol": 2.49, "RPBE": 2.17}], "agreement": {"margin": 0.05, "all methods": {"on_each_member's_sign": {"agree": 3, "disagree": 0}, "on_each_pair's_order": {"agree": 3, "disagree": 0}}, "PBEsol against r²SCAN": {"on_each_member's_sign": {"agree": 3, "disagree": 0}, "on_each_pair's_order": {"agree": 3, "disagree": 0}, "mean_difference": -0.237, "mean_absolute_difference_as_percent_of_the_mean_size": 9.4, "mean_absolute_difference_in_changes_between_members_as_percent_of_their_mean_size": 4.3}, "RPBE against r²SCAN": {"on_each_member's_sign": {"agree": 3, "disagree": 0}, "on_each_pair's_order": {"agree": 3, "disagree": 0}, "mean_difference": -0.453, "mean_absolute_difference_as_percent_of_the_mean_size": 18.0, "mean_absolute_difference_in_changes_between_members_as_percent_of_their_mean_size": 20.2}}}, {"quantity": "the activation energy for carrying whole formula units through the bulk, in the direction where it's least, in eV", "methods_and_checks": ["Plane-wave DFT, on the structures of each member's meta-GGA, which began from a learned potential's search. PBEsol and RPBE are single points. An activation energy is the slope of the net transport's Arrhenius plot at 300 °C, with dilute defects in equilibrium, and includes their formation. In a compound a tracer's can be lower. This method missed its lab check. The main method differed from the measured values of 12 energies of vacancies' formation and migration by 12% on average; 5 elements' activation energies of self-diffusion by 3% on average; 5 elements' diffusion coefficients at high temperatures by a factor of 6.9 on average (all too low); 7 tracers' activation energies in compounds by 27% on average (5 too high); and 4 tracers' diffusion coefficients in compounds by a factor of 110 on average (all too low). Those are in Al, Co, Cu, Mo, MoSi2, Ni2Si, Ni3Al, NiAl, TiAl and W, and we found no firm value for Ru, Rh or Ir. Only the compounds' tracers were outside our limits. Compounds were taken as exactly stoichiometric, though a slight excess of one element can move their energies by more than these misses."], "members": [{"member": "0.2 at.% more Au", "r²SCAN": 2.1, "PBEsol": 2.14, "RPBE": 1.64}, {"member": "stoichiometric", "r²SCAN": 2.88, "PBEsol": 2.62, "RPBE": 2.43}, {"member": "0.2 at.% more Al", "r²SCAN": 2.72, "PBEsol": 2.49, "RPBE": 2.16}], "agreement": {"margin": 0.05, "all methods": {"on_each_member's_sign": {"agree": 3, "disagree": 0}, "on_each_pair's_order": {"agree": 3, "disagree": 0}}, "PBEsol against r²SCAN": {"on_each_member's_sign": {"agree": 3, "disagree": 0}, "on_each_pair's_order": {"agree": 3, "disagree": 0}, "mean_difference": -0.15, "mean_absolute_difference_as_percent_of_the_mean_size": 6.9, "mean_absolute_difference_in_changes_between_members_as_percent_of_their_mean_size": 38.5}, "RPBE against r²SCAN": {"on_each_member's_sign": {"agree": 3, "disagree": 0}, "on_each_pair's_order": {"agree": 3, "disagree": 0}, "mean_difference": -0.49, "mean_absolute_difference_as_percent_of_the_mean_size": 19.1, "mean_absolute_difference_in_changes_between_members_as_percent_of_their_mean_size": 14.1}}}]}